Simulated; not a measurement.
{"formula": "SrY4Al5", "space_group": "P4/mmm", "property": "Bader charges", "method": {"name": "r²SCAN, with Bader's analysis of the density", "program": "our DFT code", "known_error": "In our tests on over 100 crystals, our DFT code's and VASP's mean charges of an element differed by 0.01 e in the median, and by about 0.3 e at most, in perchlorates, where our DFT code's match a calculation with all the electrons."}, "notes": ["A Bader charge is not an oxidation state: in a salt it's usually smaller, and in an alloy it also counts how the atoms share the space.", "Our own script averages the atoms' charges, and gives any maximum of the density on a bond between two like atoms of a non-metal or metalloid to those atoms.", "Electrons between the atoms, as in an electride, count as an atom's unless the density has a maximum there."], "values": {"mean_charges_e": {"Sr": 1.2, "Y": 1.36, "Al": -1.32}, "mean_basin_volumes_Å3": {"Sr": 20.7, "Y": 17.8, "Al": 30.9}}, "structure": {"cell": {"a": 3.657, "c": 18.437}, "sites": [["Sr", "1a", 0, 0, 0], ["Y", "2g", 0, 0, 0.2114], ["Y", "2g", 0, 0, 0.4041], ["Al", "1d", 0.5, 0.5, 0.5], ["Al", "2h", 0.5, 0.5, 0.1192], ["Al", "2h", 0.5, 0.5, 0.3081]], "relaxed_in": "r²SCAN", "starting_structure": "a guess, made by putting other elements into a known structure and scaling its cell"}, "ground_state": {"method": "r²SCAN", "program": "our DFT code", "energy_above_hull_meV_per_atom": 95, "magnetic_order": "none"}, "run_times": {"this_property": ["Our DFT code, r²SCAN single point with Bader charges (10 atoms, 392 k-points): 20 s on 4 vCPUs (AMD EPYC)."]}}